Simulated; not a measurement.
{"material": "Pca2₁ HfO₂(110) on P2₁/m HfS₃(001)", "family": "junctions of semiconductors and insulators", "design": {"substrate": "HfS3", "film": "HfO2 Pca2_1", "fit": 1}, "method": "One abrupt interface between two stoichiometric slabs in vacuum, at 0 K, with the film strained to the substrate. Indices are on the axes of each space group's standard setting. Each crystal was relaxed beforehand in r²SCAN+rVV10 in VASP. The learned potential PET-MAD ranked its faces and endings, and with D3 chose the arrangement, and but for magnetic metals and some other magnets set the film's thinning and inner displacements and each slab's far face, which DFT holds as they are. r²SCAN+rVV10 in our DFT code (PAW, 480 eV, dipole correction) relaxed up to 6 Å on each side of the interface, and the same atoms of each slab alone, for up to three pairs of endings. The values are those of the pair with the highest work of separation less the cost of its two cuts, which is the potential's less what the bare slabs gain in DFT. Band edges are those of the unstrained bulk crystals in HSE06, plus any spin–orbit shift from r²SCAN in VASP, lined up by the atoms' potentials in each slab's middle, and followed to the interface along any field there.", "check_against_measurements": {"summary": "The valence offsets were compared with published measurements on 103 pairs, whatever face was measured, and the conduction offsets on 40, many of them derived from measured gaps. They were 0.91 and 0.93 eV off (root mean square). Half of the valence offsets were within 0.38 eV, but 19 missed by over 1 eV, and the worst by 3.9 eV. Sorted afterwards, those with a face that is said to be made neutral by a partly filled plane, or with a warning of a field, did no better than predicting no change, and those with a gap of over 6 eV were about 1.2 eV off. The work and the dipole are unchecked. About a fifth of the library was added after this comparison: most of its magnets, ordered alloys and semimetals, every crystal of over 24 atoms, and those with Pr, Nd or a noble gas.", "properties": {"valence offset": {"bar": "missed, with a mean error in a change of 0.92 eV, against a bar of 0.35 and 1.76 for predicting no change", "least_change_taken_as_resolved": "0.95 eV"}, "conduction offset": {"bar": "missed, with a mean error in a change of 0.70 eV, against a bar of 0.35 and 1.42 for predicting no change", "least_change_taken_as_resolved": "0.95 eV"}}}, "warnings": ["Nothing tests how far the two crystals would react in time, or whether this interface could be grown. Other faces, endings or oxygen contents can give very different values."], "substrate": {"formula": "HfS3", "space_group": "P2_1/m", "lattice_lengths_A": [5.096, 3.591, 8.996], "face": "(001)", "cells_in_the_ending": 1, "outer_planes_before_relaxing": "S₂, Hf at 1.6 Å, S at 2.5 Å", "on_the_relaxed_bare_face": "each element's outermost atom lies at a depth of 0.0 Å for S and 1.6 Å for Hf", "hse06_gap_eV": 1.94, "r2scan_rvv10_gap_without_spin_orbit_coupling_eV": 1.41, "spin_orbit_coupling_included": true, "bare_ionisation_energy_eV": 6.55, "bare_electron_affinity_eV": 4.61}, "film": {"formula": "HfO2", "space_group": "Pca2_1", "lattice_lengths_A": [5.223, 5.015, 5.037], "face": "(110)", "cells_in_the_ending": 1, "outer_planes_before_relaxing": "HfO₃, Hf at 0.4 Å, O at 0.9 Å, O at 1.3 Å", "on_the_relaxed_bare_face": "each element's outermost atom lies at a depth of 0.0 Å for O and 0.4 Å for Hf", "note": "The lattice lengths are the unstrained crystal's, and the bare levels the strained film's.", "hse06_gap_eV": 6.04, "r2scan_rvv10_gap_without_spin_orbit_coupling_eV": 4.95, "spin_orbit_coupling_included": true, "bare_ionisation_energy_eV": 7.17, "bare_electron_affinity_eV": 1.13}, "fit": "1 cell of HfO₂(110) on 2 of HfS₃(001), with [001] along [100], in 36.6 Å² and 108 atoms; the film is strained by +1.2% and −0.8% in the plane and +0.1% along its normal", "values": {"valence_offset_eV": -0.02, "conduction_offset_eV": 4.08, "work_of_separation_J_per_m2": 0.62, "shortest_distance_across_A": 2.88, "interface_dipole_eV": 0.61, "alignment": "between types I and II, as the two valence edges are nearly level"}, "standard_errors": {}, "definitions": {"valence_offset_eV": "The film's valence edge less the substrate's.", "conduction_offset_eV": "The film's conduction edge less the substrate's.", "work_of_separation_J_per_m2": "The energy to part the interface into two relaxed slabs, with the film still strained.", "shortest_distance_across_A": "The shortest distance between an atom of the substrate and one of the film.", "interface_dipole_eV": "How far joining raises the film's levels against the substrate's, from where a common vacuum level puts them."}, "search": ["the learned potential PET-MAD, with D3's dispersion, relaxed 32 placings of 2 pairs of endings, and has a work of separation of 0.81 J/m² for this one", "HfS₃ ends, before relaxing and in one cell of its face, in S₂, Hf at 1.6 Å, S at 2.5 Å", "HfO₂ ends, before relaxing and in one cell of its face, in HfO₃, Hf at 0.4 Å, O at 0.9 Å, O at 1.3 Å"], "other_endings": ["in the same DFT with HfO₂ ending in O, Hf₂O at 0.6 Å, O₂ at 0.9 Å, HfO₃ at 2.4 Å, which ranks 0.20 J/m² behind: valence offset −0.09 eV, conduction offset +4.01 eV, dipole +0.60 eV and work of separation 0.51 J/m², with a bare ionisation energy of 7.24 eV for HfO₂ and Hf–S nearest across (its joined cell's furthest atom, of O, moved 0.37 Å)"], "bonding": "shortest distance across 2.88 Å (Hf–S, the film's atom first); contacts within 1.17 times their covalent radii and 0.7 Å of both atoms' shortest: Hf–S 5.5 per nm² at 2.88–2.94 Å", "structure": {"cell_A": [[0.0, 5.096, 0.0], [-7.182, 0.0, 0.0], [0.0, 0.0, 56.0]], "symbols": "S S Hf S S Hf S S S S Hf S S Hf S S S S Hf S S Hf S S S S Hf S S Hf S S S S Hf S S Hf S S S S Hf S S Hf S S O O O Hf Hf O O Hf Hf O O O O O O Hf Hf O O Hf Hf O O O O O O Hf Hf O O Hf Hf O O O O O O Hf Hf O O Hf Hf O O O O O O Hf Hf O O Hf Hf O O O", "substrate_atoms": 48, "positions_from_the_learned_potential_A": [[-2.69, 4.94, 6.6], [-2.7, 1.92, 6.61], [-0.9, 0.88, 8.16], [-0.9, 3.43, 9.06], [-2.69, 0.87, 10.0], [-2.69, 3.42, 10.9], [-0.9, 2.38, 12.45], [-0.9, 4.45, 12.46], [-2.69, 1.02, 15.5], [-2.69, 3.1, 15.52], [-0.9, 2.05, 17.07], [-0.9, 4.6, 17.97], [-2.69, 2.05, 18.92], [-2.69, 4.6, 19.82], [-0.9, 3.56, 21.37], [-0.9, 0.54, 21.38], [-2.69, 2.2, 24.42], [-2.69, 4.28, 24.44], [-0.9, 3.23, 25.98], [-0.9, 0.68, 26.89], [-2.69, 3.22, 27.84], [-2.7, 0.67, 28.72], [-0.9, 4.71, 30.23], [-0.89, 1.69, 30.35], [-6.28, 4.94, 6.6], [-6.29, 1.92, 6.61], [-4.49, 0.88, 8.16], [-4.49, 3.43, 9.06], [-6.29, 0.87, 10.0], [-6.28, 3.42, 10.9], [-4.49, 2.38, 12.45], [-4.49, 4.45, 12.46], [-6.28, 1.02, 15.5], [-6.28, 3.1, 15.52], [-4.49, 2.05, 17.07], [-4.49, 4.6, 17.97], [-6.28, 2.05, 18.92], [-6.28, 4.6, 19.82], [-4.49, 3.56, 21.37], [-4.49, 0.54, 21.38], [-6.28, 2.2, 24.42], [-6.28, 4.28, 24.44], [-4.49, 3.23, 25.98], [-4.49, 0.69, 26.88], [-6.28, 3.23, 27.84], [-6.28, 0.68, 28.72], [-4.5, 4.72, 30.2], [-4.47, 1.69, 30.32], [-3.84, 0.65, 49.4], [-6.7, 2.91, 49.36], [-3.92, 3.3, 49.23], [-2.26, 4.55, 48.96], [-5.57, 4.47, 48.92], [-0.37, 0.32, 48.9], [-1.86, 2.75, 48.04], [-3.79, 1.99, 47.66], [-0.03, 2.0, 47.63], [-5.47, 0.72, 47.3], [-2.65, 0.2, 47.2], [-5.51, 3.29, 47.19], [-0.4, 0.7, 45.82], [-3.23, 2.7, 45.78], [-0.49, 3.25, 45.68], [-5.9, 4.54, 45.52], [-2.14, 4.5, 45.37], [-4.09, 0.16, 44.93], [-5.57, 2.7, 44.46], [-0.31, 1.98, 43.96], [-3.78, 1.98, 43.84], [-1.98, 0.71, 43.7], [-6.44, 0.14, 43.62], [-2.09, 3.26, 43.59], [-4.12, 0.71, 42.17], [-6.96, 2.7, 42.14], [-4.24, 3.25, 42.06], [-2.43, 4.53, 41.92], [-5.9, 4.53, 41.79], [-0.65, 0.16, 41.3], [-2.12, 2.7, 40.84], [-4.04, 1.98, 40.34], [-0.33, 1.98, 40.22], [-5.71, 0.71, 40.08], [-3.0, 0.14, 40.0], [-5.83, 3.26, 39.96], [-0.68, 0.71, 38.55], [-3.51, 2.7, 38.52], [-0.79, 3.25, 38.44], [-6.17, 4.53, 38.3], [-2.45, 4.53, 38.17], [-4.38, 0.16, 37.71], [-5.86, 2.71, 37.22], [-0.62, 1.96, 36.75], [-4.05, 1.99, 36.61], [-2.28, 0.71, 36.47], [-6.71, 0.16, 36.37], [-2.38, 3.25, 36.33], [-4.42, 0.73, 34.95], [-0.14, 2.77, 34.94], [-4.48, 3.25, 34.84], [-2.72, 4.54, 34.52], [-6.16, 4.53, 34.49], [-0.9, 0.23, 34.11], [-2.4, 2.87, 33.27], [-4.36, 1.93, 33.19], [-0.51, 1.99, 33.13], [-6.02, 0.75, 32.93], [-3.23, 0.34, 32.8], [-6.11, 3.21, 32.76]], "relaxed_positions_A": [[-2.69, 4.94, 6.6], [-2.7, 1.92, 6.61], [-0.9, 0.88, 8.16], [-0.9, 3.43, 9.06], [-2.69, 0.87, 10.0], [-2.69, 3.42, 10.9], [-0.9, 2.38, 12.45], [-0.9, 4.45, 12.46], [-2.69, 1.02, 15.5], [-2.69, 3.1, 15.52], [-0.9, 2.05, 17.07], [-0.9, 4.6, 17.97], [-2.69, 2.05, 18.92], [-2.69, 4.6, 19.82], [-0.9, 3.56, 21.37], [-0.9, 0.54, 21.38], [-2.69, 2.2, 24.42], [-2.69, 4.28, 24.44], [-0.9, 3.23, 25.98], [-0.9, 0.68, 26.89], [-2.69, 3.22, 27.84], [-2.71, 0.66, 28.74], [-0.91, 4.7, 30.26], [-0.9, 1.68, 30.36], [-6.28, 4.94, 6.6], [-6.29, 1.92, 6.61], [-4.49, 0.88, 8.16], [-4.49, 3.43, 9.06], [-6.29, 0.87, 10.0], [-6.28, 3.42, 10.9], [-4.49, 2.38, 12.45], [-4.49, 4.45, 12.46], [-6.28, 1.02, 15.5], [-6.28, 3.1, 15.52], [-4.49, 2.05, 17.07], [-4.49, 4.6, 17.97], [-6.28, 2.05, 18.92], [-6.28, 4.6, 19.82], [-4.49, 3.56, 21.37], [-4.49, 0.54, 21.38], [-6.28, 2.2, 24.42], [-6.28, 4.28, 24.44], [-4.49, 3.23, 25.98], [-4.49, 0.68, 26.88], [-6.28, 3.22, 27.84], [-6.28, 0.67, 28.75], [-4.49, 4.71, 30.25], [-4.47, 1.69, 30.32], [-3.83, 0.7, 49.42], [-6.69, 2.96, 49.38], [-3.91, 3.34, 49.25], [-2.25, 4.6, 48.98], [-5.56, 4.52, 48.94], [-0.36, 0.37, 48.92], [-1.85, 2.8, 48.06], [-3.78, 2.04, 47.67], [-0.02, 2.05, 47.65], [-5.46, 0.76, 47.32], [-2.64, 0.25, 47.22], [-5.5, 3.34, 47.21], [-0.39, 0.75, 45.84], [-3.22, 2.75, 45.8], [-0.48, 3.3, 45.7], [-5.89, 4.59, 45.53], [-2.13, 4.55, 45.39], [-4.08, 0.21, 44.95], [-5.56, 2.75, 44.48], [-0.29, 2.02, 43.98], [-3.77, 2.02, 43.86], [-1.97, 0.75, 43.72], [-6.43, 0.19, 43.64], [-2.08, 3.31, 43.61], [-4.11, 0.75, 42.19], [-6.95, 2.75, 42.16], [-4.22, 3.3, 42.08], [-2.42, 4.57, 41.94], [-5.89, 4.57, 41.81], [-0.64, 0.21, 41.32], [-2.11, 2.75, 40.86], [-4.03, 2.02, 40.36], [-0.32, 2.02, 40.23], [-5.7, 0.75, 40.1], [-2.99, 0.19, 40.02], [-5.82, 3.31, 39.98], [-0.67, 0.75, 38.57], [-3.5, 2.75, 38.54], [-0.78, 3.3, 38.46], [-6.16, 4.57, 38.32], [-2.44, 4.57, 38.19], [-4.37, 0.2, 37.71], [-5.85, 2.74, 37.24], [-0.61, 2.01, 36.78], [-4.05, 2.04, 36.65], [-2.26, 0.75, 36.48], [-6.71, 0.19, 36.39], [-2.36, 3.3, 36.34], [-4.42, 0.78, 34.97], [-0.12, 2.79, 34.96], [-4.48, 3.31, 34.87], [-2.72, 4.6, 34.57], [-6.16, 4.58, 34.51], [-0.9, 0.25, 34.11], [-2.4, 2.92, 33.3], [-4.37, 1.97, 33.24], [-0.52, 2.04, 33.19], [-6.02, 0.79, 32.94], [-3.23, 0.4, 32.81], [-6.12, 3.25, 32.77]], "largest_force_eV_per_A": 0.057}, "run_times": ["structure search with the learned potential PET-MAD and D3 (108 atoms): 137 s on 16 vCPUs (Intel Xeon).", "r²SCAN+rVV10 potentials and edges of a bulk crystal in our DFT code, 2 runs (8 to 12 atoms): 7 to 10 s each on 16 vCPUs (Intel Xeon).", "HSE06 band edges of a bulk crystal in our DFT code, 2 runs (8 to 12 atoms): 11 to 13 s each on 16 vCPUs (AMD EPYC, Intel Xeon).", "r²SCAN+rVV10 relaxation of a slab in our DFT code, 5 runs (48 to 108 atoms): 29 to 690 s each on 16 vCPUs (AMD EPYC, Intel Xeon).", "r²SCAN+rVV10 single point of a slab in our DFT code, 5 runs (48 to 108 atoms): 22 to 215 s each on 16 vCPUs (AMD EPYC, Intel Xeon)."]}